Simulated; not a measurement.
{"material": "Fdd2 Ba₃P₄(100) on Pnma CaSc₂O₄(001)", "family": "junctions of semiconductors and insulators", "design": {"substrate": "CaSc2O4", "film": "Ba3P4", "fit": 1}, "method": "One abrupt interface between two stoichiometric slabs in vacuum, at 0 K, with the film strained to the substrate. Indices are on the axes of each space group's standard setting. Each crystal was relaxed beforehand in r²SCAN+rVV10 in VASP. The learned potential PET-MAD ranked its faces and endings, and with D3 chose the arrangement, and but for magnetic metals and some other magnets set the film's thinning and inner displacements and each slab's far face, which DFT holds as they are. r²SCAN+rVV10 in our DFT code (PAW, 480 eV, dipole correction) relaxed up to 6 Å on each side of the interface, and the same atoms of each slab alone, for up to three pairs of endings. The values are those of the pair with the highest work of separation less the cost of its two cuts, which is the potential's less what the bare slabs gain in DFT. That pair's bare film is then compared, by its shape, with a table, made once beforehand, of the substrates that this library's calculations relaxed for the same cut of its face. Here the most like of them lies clearly above the lowest in a cell that tiles this one, of those with no more paired anions. So the film is also started from that lowest slab, strained to fit, and relaxed and run in the same way as the search's. It ends 0.37 J/m² lower, so the work of separation, the film's bare levels and the dipole are that film's. The field that carries the film's band edges to the interface in the joined cell is still fitted with the search's own film. Band edges are those of the unstrained bulk crystals in HSE06, plus any spin–orbit shift, lined up by the atoms' potentials in each slab's middle, and followed to the interface along any field there. The spin–orbit shifts of Ba₃P₄ are from r²SCAN in VASP.", "check_against_measurements": {"summary": "The valence offsets were compared with published measurements on 103 pairs, whatever face was measured, and the conduction offsets on 40, many of them derived from measured gaps. They were 0.91 and 0.93 eV off (root mean square). Half of the valence offsets were within 0.38 eV, but 19 missed by over 1 eV, and the worst by 3.9 eV. Sorted afterwards, those with a face that is said to be made neutral by a partly filled plane, or with a warning of a field, did no better than predicting no change, and those with a gap of over 6 eV were about 1.2 eV off. The work and the dipole are unchecked. About a fifth of the library was added after this comparison: most of its magnets, ordered alloys and semimetals, every crystal of over 24 atoms, and those with Pr, Nd or a noble gas.", "properties": {"valence offset": {"bar": "missed, with a mean error in a change of 0.92 eV, against a bar of 0.35 and 1.76 for predicting no change", "least_change_taken_as_resolved": "0.95 eV"}, "conduction offset": {"bar": "missed, with a mean error in a change of 0.70 eV, against a bar of 0.35 and 1.42 for predicting no change", "least_change_taken_as_resolved": "0.95 eV"}}}, "known_limit": "Our DFT code often warns that a k-mesh, which is shifted off Γ, lacks the crystal's symmetry. For 107 bulk crystals with that warning, the HSE06 gaps were within 0.1 eV of VASP's. Its effect on the slabs is untested.", "warnings": ["Only those faces of CaSc₂O₄ that have small cells were tried, so it may have one of lower energy.", "Nothing tests how far the two crystals would react in time, or whether this interface could be grown. Other faces, endings or oxygen contents can give very different values."], "caution": "Some of these results are doubtful; see the notes after them.", "substrate": {"formula": "CaSc2O4", "space_group": "Pnma", "lattice_lengths_A": [9.422, 3.139, 11.103], "face": "(001)", "cells_in_the_ending": 1, "outer_planes_before_relaxing": "O, CaO at 0.6 Å, Sc₂ at 1.2 Å, O at 1.6 Å", "on_the_relaxed_bare_face": "each element's outermost atom lies at a depth of 0.0 Å for O, 0.8 Å for Ca and 0.9 Å for Sc", "hse06_gap_eV": 5.2, "r2scan_rvv10_gap_without_spin_orbit_coupling_eV": 3.99, "spin_orbit_coupling_included": false, "bare_ionisation_energy_eV": 6.77, "bare_electron_affinity_eV": 1.58}, "film": {"formula": "Ba3P4", "space_group": "Fdd2", "lattice_lengths_A": [14.824, 18.217, 6.184], "face": "(100)", "cells_in_the_ending": 1, "outer_planes_before_relaxing": "P, P at 1.1 Å, Ba₃ at 2.3 Å (the cut goes through a plane of P₂, and leaves it partly filled, with P)", "on_the_relaxed_bare_face": "each element's outermost atom lies at a depth of 0.0 Å for P and 0.9 Å for Ba", "note": "The lattice lengths are the unstrained crystal's, and the bare levels the strained film's.", "hse06_gap_eV": 1.07, "r2scan_rvv10_gap_without_spin_orbit_coupling_eV": 0.64, "spin_orbit_coupling_included": true, "bare_ionisation_energy_eV": 3.27, "bare_electron_affinity_eV": 2.2}, "fit": "1 cell of Ba₃P₄(100) on 2 of CaSc₂O₄(001), with [001] along [010], in 59.2 Å² and 154 atoms; the film is strained by +3.4% and +1.5% in the plane and −1.7% along its normal", "values": {"valence_offset_eV": 2.73, "conduction_offset_eV": -1.39, "work_of_separation_J_per_m2": 0.95, "shortest_distance_across_A": 2.61, "interface_dipole_eV": -0.77, "alignment": "straddling (type I), with the lower conduction edge in Ba₃P₄ and the higher valence edge in Ba₃P₄"}, "standard_errors": {}, "definitions": {"valence_offset_eV": "The film's valence edge less the substrate's.", "conduction_offset_eV": "The film's conduction edge less the substrate's.", "work_of_separation_J_per_m2": "The energy to part the interface into two relaxed slabs, with the film still strained.", "shortest_distance_across_A": "The shortest distance between an atom of the substrate and one of the film.", "interface_dipole_eV": "How far joining raises the film's levels against the substrate's, from where a common vacuum level puts them."}, "search": ["the learned potential PET-MAD, with D3's dispersion, relaxed 32 placings, and has a work of separation of 1.39 J/m² for this one, against its own bare slabs", "CaSc₂O₄ ends, before relaxing and in one cell of its face, in O, CaO at 0.6 Å, Sc₂ at 1.2 Å, O at 1.6 Å", "Ba₃P₄ ends, before relaxing and in one cell of its face, in P, P at 1.1 Å, Ba₃ at 2.3 Å (the cut goes through a plane of P₂, and leaves it partly filled, with P)"], "other_endings": [], "bonding": "shortest distance across 2.61 Å (Ba–O, the film's atom first); contacts within 1.17 times their covalent radii and 0.7 Å of both atoms' shortest: Ba–O 5.1 per nm² at 2.61–2.76 Å, P–Sc 1.7 per nm² at 2.64 Å, P–Ca 5.1 per nm² at 2.76–3.29 Å", "structure": {"cell_A": [[-6.279, 0.0, 0.0], [-3.139, -9.422, 0.0], [0.0, 0.0, 57.6]], "symbols": "O O Ca Sc Sc O O O O Sc Sc Ca O O O O Ca Sc Sc O O O O Sc Sc Ca O O O O Ca Sc Sc O O O O Sc Sc Ca O O O O Ca Sc Sc O O O O Sc Sc Ca O O O O Ca Sc Sc O O O O Sc Sc Ca O O O O Ca Sc Sc O O O O Sc Sc Ca O O O O Ca Sc Sc O O O O Sc Sc Ca O O O O Ca Sc Sc O O O O Sc Sc Ca O O P P Ba Ba Ba P P P P Ba Ba Ba P P P P Ba Ba Ba P P P P Ba Ba Ba P P P P Ba Ba Ba P P P P Ba Ba Ba P P", "substrate_atoms": 112, "positions_from_the_learned_potential_A": [[-7.06, -9.2, 6.73], [-5.49, -2.66, 7.31], [-3.92, -7.11, 7.49], [-3.92, -3.79, 7.79], [-5.49, -0.6, 7.64], [-5.49, -5.37, 7.84], [-5.49, -8.08, 8.83], [-3.92, -1.08, 9.26], [-3.92, -3.96, 9.78], [-3.92, -8.67, 10.18], [-5.49, -5.38, 10.19], [-5.49, -2.23, 10.57], [-3.92, -6.61, 10.87], [-5.49, -9.18, 11.39], [-5.49, -4.51, 12.08], [-3.92, -1.96, 12.56], [-5.49, -7.01, 12.78], [-5.49, -0.67, 13.23], [-3.92, -3.96, 13.29], [-3.92, -8.67, 13.64], [-3.92, -5.88, 14.22], [-5.49, -3.54, 14.74], [-5.49, -0.75, 15.32], [-5.49, -5.46, 15.67], [-3.92, -8.75, 15.72], [-3.92, -2.41, 16.18], [-5.49, -7.46, 16.4], [-3.92, -4.91, 16.88], [-3.92, -0.2, 17.63], [-5.49, -2.75, 18.12], [-3.92, -7.12, 18.33], [-3.92, -4.04, 18.79], [-5.49, -0.75, 18.84], [-5.49, -5.47, 19.19], [-5.49, -8.25, 19.77], [-3.92, -1.17, 20.29], [-3.92, -3.96, 20.88], [-3.92, -8.67, 21.22], [-5.49, -5.38, 21.28], [-5.49, -2.3, 21.73], [-3.92, -6.67, 21.95], [-5.49, -9.23, 22.43], [-5.5, -4.53, 23.19], [-3.92, -1.96, 23.7], [-5.51, -6.99, 23.89], [-5.49, -0.65, 24.32], [-3.93, -3.99, 24.36], [-3.91, -8.6, 24.65], [-3.91, -5.85, 25.35], [-5.52, -3.5, 25.79], [-5.56, -0.69, 26.44], [-5.51, -5.43, 26.79], [-3.93, -8.56, 26.64], [-3.95, -2.43, 27.07], [-5.49, -7.43, 27.25], [-3.96, -4.69, 28.0], [-3.92, -9.2, 6.73], [-2.35, -2.66, 7.31], [-7.06, -7.11, 7.49], [-7.06, -3.79, 7.79], [-2.35, -0.6, 7.64], [-2.35, -5.37, 7.84], [-8.63, -8.08, 8.83], [-0.78, -1.08, 9.26], [-7.06, -3.96, 9.78], [-7.06, -8.67, 10.18], [-2.35, -5.38, 10.19], [-2.35, -2.23, 10.57], [-7.06, -6.61, 10.87], [-8.63, -9.18, 11.39], [-2.35, -4.51, 12.08], [-0.78, -1.96, 12.56], [-2.35, -7.01, 12.78], [-2.35, -0.67, 13.23], [-7.06, -3.96, 13.29], [-7.06, -8.67, 13.64], [-7.06, -5.88, 14.22], [-2.35, -3.54, 14.74], [-2.35, -0.75, 15.32], [-2.35, -5.46, 15.67], [-7.06, -8.75, 15.72], [-7.06, -2.41, 16.18], [-8.63, -7.46, 16.4], [-7.06, -4.91, 16.88], [-0.78, -0.2, 17.63], [-2.35, -2.75, 18.12], [-7.06, -7.12, 18.33], [-7.06, -4.04, 18.79], [-2.35, -0.75, 18.84], [-2.35, -5.47, 19.19], [-8.63, -8.25, 19.77], [-0.78, -1.17, 20.29], [-7.06, -3.96, 20.88], [-7.06, -8.67, 21.22], [-2.35, -5.38, 21.28], [-2.35, -2.3, 21.73], [-7.06, -6.67, 21.95], [-8.63, -9.23, 22.43], [-2.36, -4.51, 23.18], [-0.79, -1.95, 23.67], [-2.35, -6.97, 23.9], [-2.35, -0.66, 24.31], [-7.07, -3.96, 24.38], [-7.07, -8.66, 24.72], [-7.09, -5.83, 25.35], [-2.35, -3.51, 25.83], [-2.25, -0.69, 26.41], [-2.35, -5.38, 26.89], [-7.06, -8.63, 26.8], [-7.08, -2.4, 27.18], [-8.64, -7.44, 27.45], [-7.02, -4.72, 28.03], [-7.31, -4.64, 50.87], [-7.61, -6.4, 49.69], [-7.51, -9.21, 48.65], [-4.5, -5.61, 49.51], [-1.21, -3.32, 48.24], [-6.94, -6.36, 47.46], [-4.26, -2.82, 47.44], [-5.27, -7.79, 46.97], [-5.58, -1.49, 46.23], [-8.75, -7.7, 45.16], [-2.4, -1.47, 45.12], [-5.61, -4.62, 45.06], [-5.51, -1.43, 43.97], [-2.55, -4.78, 43.74], [-4.12, -0.07, 42.84], [-3.94, -6.13, 42.62], [-4.03, -9.33, 41.52], [-7.1, -6.18, 41.47], [-4.04, -3.03, 41.42], [-3.94, -6.23, 40.32], [-0.98, -2.88, 40.09], [-2.55, -7.59, 39.2], [-2.36, -1.52, 38.97], [-5.6, -7.74, 37.88], [-5.54, -1.47, 37.83], [-2.47, -4.62, 37.77], [-2.37, -1.43, 36.68], [-5.69, -4.78, 36.45], [-0.98, -0.07, 35.56], [-7.08, -6.13, 35.33], [-7.24, -9.22, 34.32], [-3.97, -6.11, 34.15], [-7.07, -3.07, 34.2], [-7.12, -6.13, 33.04], [-3.92, -3.02, 32.87], [-5.69, -7.34, 31.88], [-5.33, -1.6, 31.97], [-8.4, -7.54, 30.11], [-2.02, -0.94, 31.46], [-5.35, -4.48, 30.17], [-5.56, -1.31, 29.75], [-3.64, -0.54, 29.07]], "relaxed_positions_A": [[-7.06, -9.2, 6.73], [-5.49, -2.66, 7.31], [-3.92, -7.11, 7.49], [-3.92, -3.79, 7.79], [-5.49, -0.6, 7.64], [-5.49, -5.37, 7.84], [-5.49, -8.08, 8.83], [-3.92, -1.08, 9.26], [-3.92, -3.96, 9.78], [-3.92, -8.67, 10.18], [-5.49, -5.38, 10.19], [-5.49, -2.23, 10.57], [-3.92, -6.61, 10.87], [-5.49, -9.18, 11.39], [-5.49, -4.51, 12.08], [-3.92, -1.96, 12.56], [-5.49, -7.01, 12.78], [-5.49, -0.67, 13.23], [-3.92, -3.96, 13.29], [-3.92, -8.67, 13.64], [-3.92, -5.88, 14.22], [-5.49, -3.54, 14.74], [-5.49, -0.75, 15.32], [-5.49, -5.46, 15.67], [-3.92, -8.75, 15.72], [-3.92, -2.41, 16.18], [-5.49, -7.46, 16.4], [-3.92, -4.91, 16.88], [-3.92, -0.2, 17.63], [-5.49, -2.75, 18.12], [-3.92, -7.12, 18.33], [-3.92, -4.04, 18.79], [-5.49, -0.75, 18.84], [-5.49, -5.47, 19.19], [-5.49, -8.25, 19.77], [-3.92, -1.17, 20.29], [-3.92, -3.96, 20.88], [-3.92, -8.67, 21.22], [-5.49, -5.38, 21.28], [-5.49, -2.3, 21.73], [-3.92, -6.67, 21.95], [-5.49, -9.23, 22.43], [-5.5, -4.52, 23.18], [-3.92, -1.96, 23.69], [-5.5, -6.99, 23.91], [-5.49, -0.66, 24.33], [-3.93, -3.99, 24.37], [-3.91, -8.61, 24.66], [-3.91, -5.84, 25.34], [-5.52, -3.51, 25.79], [-5.56, -0.71, 26.43], [-5.51, -5.44, 26.8], [-3.93, -8.6, 26.66], [-3.95, -2.44, 27.09], [-5.49, -7.45, 27.21], [-3.97, -4.7, 27.99], [-3.92, -9.2, 6.73], [-2.35, -2.66, 7.31], [-7.06, -7.11, 7.49], [-7.06, -3.79, 7.79], [-2.35, -0.6, 7.64], [-2.35, -5.37, 7.84], [-8.63, -8.08, 8.83], [-0.78, -1.08, 9.26], [-7.06, -3.96, 9.78], [-7.06, -8.67, 10.18], [-2.35, -5.38, 10.19], [-2.35, -2.23, 10.57], [-7.06, -6.61, 10.87], [-8.63, -9.18, 11.39], [-2.35, -4.51, 12.08], [-0.78, -1.96, 12.56], [-2.35, -7.01, 12.78], [-2.35, -0.67, 13.23], [-7.06, -3.96, 13.29], [-7.06, -8.67, 13.64], [-7.06, -5.88, 14.22], [-2.35, -3.54, 14.74], [-2.35, -0.75, 15.32], [-2.35, -5.46, 15.67], [-7.06, -8.75, 15.72], [-7.06, -2.41, 16.18], [-8.63, -7.46, 16.4], [-7.06, -4.91, 16.88], [-0.78, -0.2, 17.63], [-2.35, -2.75, 18.12], [-7.06, -7.12, 18.33], [-7.06, -4.04, 18.79], [-2.35, -0.75, 18.84], [-2.35, -5.47, 19.19], [-8.63, -8.25, 19.77], [-0.78, -1.17, 20.29], [-7.06, -3.96, 20.88], [-7.06, -8.67, 21.22], [-2.35, -5.38, 21.28], [-2.35, -2.3, 21.73], [-7.06, -6.67, 21.95], [-8.63, -9.23, 22.43], [-2.36, -4.51, 23.17], [-0.79, -1.95, 23.66], [-2.35, -6.97, 23.9], [-2.36, -0.66, 24.32], [-7.07, -3.96, 24.38], [-7.07, -8.67, 24.72], [-7.09, -5.84, 25.34], [-2.35, -3.52, 25.83], [-2.25, -0.71, 26.4], [-2.36, -5.4, 26.89], [-7.06, -8.65, 26.79], [-7.08, -2.43, 27.19], [-8.64, -7.46, 27.42], [-7.03, -4.74, 28.03], [-7.27, -4.6, 50.88], [-7.57, -6.36, 49.7], [-7.47, -9.18, 48.66], [-4.46, -5.57, 49.52], [-1.17, -3.28, 48.26], [-6.9, -6.32, 47.47], [-4.22, -2.78, 47.46], [-5.23, -7.75, 46.98], [-5.54, -1.45, 46.24], [-8.71, -7.66, 45.18], [-2.36, -1.43, 45.13], [-5.57, -4.58, 45.07], [-5.47, -1.39, 43.98], [-2.51, -4.74, 43.75], [-4.08, -0.03, 42.85], [-3.9, -6.1, 42.63], [-3.99, -9.29, 41.53], [-7.06, -6.15, 41.48], [-4.0, -2.99, 41.43], [-3.9, -6.19, 40.33], [-0.94, -2.84, 40.1], [-2.51, -7.55, 39.21], [-2.32, -1.48, 38.98], [-5.56, -7.7, 37.89], [-5.49, -1.43, 37.84], [-2.43, -4.58, 37.78], [-2.33, -1.39, 36.69], [-5.65, -4.74, 36.46], [-0.94, -0.03, 35.57], [-7.04, -6.1, 35.34], [-7.19, -9.17, 34.32], [-3.95, -6.08, 34.14], [-7.01, -3.04, 34.2], [-7.1, -6.1, 33.02], [-3.95, -3.03, 32.85], [-5.66, -7.32, 31.87], [-5.29, -1.51, 31.96], [-8.36, -7.52, 30.1], [-2.03, -0.92, 31.49], [-5.35, -4.47, 30.19], [-5.56, -1.29, 29.72], [-3.64, -0.54, 29.07]], "largest_force_eV_per_A": 0.023}, "notes_on_the_results": {"warnings": ["Alone, the slab of Ba₃P₄ has states deep in its gap, as a face that isn't fully reconstructed does. Its bare levels, the dipole and the work may therefore be far from a real surface's, and so may the line-up where the crystals hardly bond.", "Alone, the slab of Ba₃P₄ has rearranged, moving an atom of P by 2.4 Å. Its bare levels are that slab's, and the work is measured against it.", "The joined cell is the search's own, and wasn't started again from the lower bare film, so it may not be the lowest. A lower one would have a higher work, and could have another line-up and dipole.", "The comparison with measurements had each search's own bare slabs and joined cell, so it doesn't test a work that is found this way."]}, "run_times": ["structure search with the learned potential PET-MAD and D3 (154 atoms): 336 s on 16 vCPUs (AMD EPYC).", "r²SCAN+rVV10 potentials and edges of a bulk crystal in our DFT code, 2 runs (14 to 28 atoms): 17 to 18 s each on 16 vCPUs (Intel Xeon).", "HSE06 band edges of a bulk crystal in our DFT code (28 atoms): 17 s on 60 vCPUs (AMD EPYC).", "HSE06 band edges of a bulk crystal in our DFT code (14 atoms): 19 s on 16 vCPUs (AMD EPYC).", "r²SCAN+rVV10 relaxation of a slab in our DFT code, 3 runs (42 to 154 atoms): 47 to 555 s each on 16 vCPUs (AMD EPYC, Intel Xeon).", "r²SCAN+rVV10 single point of a slab in our DFT code, 3 runs (42 to 154 atoms): 14 to 245 s each on 16 vCPUs (AMD EPYC, Intel Xeon).", "r²SCAN+rVV10 relaxation of the film that starts from the table's slab in our DFT code (42 atoms): 150 s on 16 vCPUs (Intel Xeon).", "r²SCAN+rVV10 single point of the film that starts from the table's slab in our DFT code (42 atoms): 22 s on 16 vCPUs (Intel Xeon).", "HSE06 band edges of CaSc₂O₄, at listed points and over the zone, in our DFT code (28 atoms): 24 s on 16 vCPUs (Intel Xeon).", "HSE06 band edges of Ba₃P₄, at listed points and over the zone, in our DFT code (14 atoms): 31 s on 16 vCPUs (AMD EPYC)."]}